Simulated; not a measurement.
{"property": "how strain changes a point defect's energies", "host": "zircon-type HfSiO4", "formula": "HfSiO4", "defect": "P on a site of Si paired with Si on a site of Hf", "symbol": "P_Si–Si_Hf", "method": "Plane-wave PAW DFT, in a supercell of 180 sites with one k-point away from Γ, Gaussian smearing of 0.01 eV and no symmetry, at 0 K and without vibrations, dispersion or spin–orbit coupling. Each charge starts from its own lowest site, structure and spin, which a search of many sites, rebonded shapes and random moves had found in r²SCAN and HSE06, without strain and with an older build. HSE06 relaxed the atoms to 0.005 eV/Å without strain, and to 0.01 at each strain of the series. DD-r²SCAN and r²SCAN each moved the atoms again, without strain. Each method has its own lattice and elastic constants, and its cutoff's middle is 510 eV in HSE06, 570 eV in DD-r²SCAN and 570 eV in r²SCAN. DD-r²SCAN is a dielectric-dependent global hybrid on r²SCAN, whose 26.9% of exact exchange is the inverse of r²SCAN's optical permittivity. Each relaxed cell was searched for lower electronic states, with an open shell's net spin held. A strained one starts from the unstrained structure and magnetic order, so another form may come lower under strain. Dipoles come from the stress less the perfect supercell's, averaged over the defect's own symmetry. Charged formation energies have Kumagai and Oba's correction, with r²SCAN's static permittivity and its slope in the strain. Their dipoles take the band edge's own slope, in place of the program's estimated offset.", "known_error": "Against measurements, and as a share of their mean size, HSE06 missed the volumes of 12 dopants in Si, Ge, GaAs and diamond by 20% on average, the pressure shifts of 16 levels in Si, Ge, GaAs and InP by 19%, and the traceless dipoles of 6 defects in Si and diamond by 26%, with every clear sign right. Most of those levels' shifts are largely the band's own. No other host was checked, and so no oxide or nitride.", "definitions": "Strain and stress are positive in tension. The conventional cell's a lies along x and its b in the plane of x and y, and tensors are listed as xx, yy, zz, yz, xz and xy. The elastic dipole is minus the formation energy's slope in the strain, with the atoms' chemical potentials fixed. The relaxation volume is that energy's slope in the pressure, where 1 Å³ is 6.24 meV/GPa. It's the crystal's change of volume at a fixed number of sites. An atom's listed neighbours are only its nearest, and may leave out bonds that are over about a tenth longer. A charged defect's values depend on where its electrons go, and have the Fermi level tied to the valence band's top unless they name the conduction band. Where a strain splits either edge, dipoles and slopes take its mean, while the series takes the highest valence state and the lowest conduction one. Under biaxial strain the crystal is a film on the named plane with a free face, and under uniaxial stress a bar along the named direction with free sides, both by linear elasticity. Slopes are for the printed orientation under each equivalent plane or direction. The series takes at each sign the one that lowers the energy most, as if the defect could turn. Each charge is oriented and turned by itself, so the difference of two charges' printed slopes needn't be a level's. The values hold only for the printed form and its copies under the host's symmetry. Any form on an unlike site or along an unlike bond wasn't strained, though it can lie close in energy and have slopes of the other sign.", "notes": ["By the search it can also take the charge -5 and -4, at which it wasn't strained.", "All the methods share a supercell and k-point that needn't have the host's symmetry. Where an unpaired electron has nearly equal orbitals to choose from, that can pick one or turn the dipole.", "At a biaxial strain of -1% in HSE06, the charge +1 may have changed its form, as an atom moved 0.29 Å and its energy is 20 meV lower than the stresses account for."], "host_crystal": {"space_group": "I4_1/amd", "a_b_c_Å": {"HSE06": [6.591, 6.591, 5.958], "DD-r²SCAN": [6.552, 6.552, 5.937], "r²SCAN": [6.581, 6.581, 5.971]}, "volume_per_atom_Å3": {"HSE06": 10.78, "DD-r²SCAN": 10.62, "r²SCAN": 10.78}, "bulk_modulus_GPa": {"HSE06": 231, "DD-r²SCAN": 248, "r²SCAN": 235}, "elastic_constants_in_HSE06_GPa": {"C11": 438, "C12": 66, "C13": 155, "C33": 507, "C44": 116, "C66": 53}, "band_gap_eV": {"HSE06": 7.24, "DD-r²SCAN": 8.67, "r²SCAN": 5.99}, "gap_under_pressure_meV_per_GPa": {"HSE06": 24.6, "DD-r²SCAN": 24.3, "r²SCAN": 24.8}, "dipole_to_add_per_unit_charge_for_the_conduction_band_in_HSE06_eV": [5.8, 5.8, 5.3, 0.0, 0.0, 0.0]}, "states": [{"charge": 1, "net_spin_μB": 0, "structure_in_HSE06": {"point_group_within_0.1_Å": "m", "in_words": "One P has 4 O at 1.50 to 1.56 Å, and lies on a site of Si, which in the perfect crystal has 4 neighbours at a mean 1.62 Å. One Si has 5 O at 1.73 to 1.87 Å, and lies 0.64 Å from a site of Hf, which in the perfect crystal has 8 neighbours at a mean 2.19 Å. The host's other largest moves are O by 0.34 Å and O by 0.34 Å.", "nearest_atoms_Å": ["P 0.00 -0.15 -1.81", "Si 0.00 0.15 1.81", "O -1.23 -0.14 -0.95", "O 1.23 -0.13 -0.95", "O 0.00 -1.32 -2.83", "O 0.00 1.02 -2.83", "O 0.00 1.12 3.24", "O 1.75 -0.05 1.67", "O -1.76 -0.06 1.67", "O 0.00 1.70 0.89", "O 0.00 -1.20 3.10"]}, "Bader_charges_and_volumes_in_HSE06": "P +3.91 e and 2.6 Å³; Si +3.29 e and 3.3 Å³; the perfect host's Hf +2.85 e and 9.4 Å³; the perfect host's O -1.54 e and 13.1 Å³; the perfect host's Si +3.30 e and 2.8 Å³", "elastic_dipole_eV": {"HSE06": [-24.0, -14.7, -4.8, 5.5, 0.0, 0.0], "DD-r²SCAN": [-26.0, -18.6, -6.5, 5.2, 0.0, 0.0], "r²SCAN": [-24.3, -18.9, -6.3, 4.3, 0.0, 0.0]}, "relaxation_volume_Å3": {"HSE06": -11.2, "DD-r²SCAN": -12.1, "r²SCAN": -12.3}, "relaxation_volume_with_the_Fermi_level_at_the_conduction_band_Å3": {"HSE06": -7.3, "DD-r²SCAN": -8.2, "r²SCAN": -8.4}, "slopes_of_the_formation_energy": {"meV_per_%_of_biaxial_strain": {"(0 0 1)": {"HSE06": 358, "DD-r²SCAN": 407, "r²SCAN": 392}}, "meV_per_%_of_strain_under_uniaxial_stress": {"[1 0 0]": {"HSE06": 219, "DD-r²SCAN": 232, "r²SCAN": 214}, "[0 1 0]": {"HSE06": 121, "DD-r²SCAN": 154, "r²SCAN": 158}}}}, {"charge": 0, "net_spin_μB": 1, "structure_in_HSE06": {"point_group_within_0.04_Å": "1", "in_words": "One P has 4 O at 1.50 to 1.56 Å, and lies on a site of Si, which in the perfect crystal has 4 neighbours at a mean 1.62 Å. One Si has 3 O at 1.75 to 1.77 Å, and lies 0.57 Å from a site of Hf, which in the perfect crystal has 8 neighbours at a mean 2.19 Å. The largest moments, in μB, are 0.56 on Si.", "nearest_atoms_Å": ["Si 0.11 0.20 -1.68", "P -0.11 -0.20 1.68", "O -1.35 -0.18 0.84", "O 1.12 -0.17 0.81", "O -0.09 -1.38 2.69", "O -0.10 0.96 2.71", "O -0.06 0.97 -3.23", "O 1.86 -0.04 -1.75", "O -0.02 1.83 -1.00"]}, "Bader_charges_and_volumes_in_HSE06": "P +3.90 e and 2.7 Å³; Si +2.50 e and 7.1 Å³", "elastic_dipole_eV": {"HSE06": [-6.4, 2.4, -0.6, -3.6, 1.6, 0.8], "DD-r²SCAN": [-7.1, 2.4, -0.8, -3.6, 1.8, 0.8], "r²SCAN": [-7.0, 2.1, -0.8, -3.5, 1.5, 0.7]}, "relaxation_volume_Å3": {"HSE06": -1.2, "DD-r²SCAN": -1.3, "r²SCAN": -1.4}, "slopes_of_the_formation_energy": {"meV_per_%_of_biaxial_strain": {"(0 0 1)": {"HSE06": 37, "DD-r²SCAN": 42, "r²SCAN": 44}}, "meV_per_%_of_strain_under_uniaxial_stress": {"[1 0 0]": {"HSE06": 64, "DD-r²SCAN": 70, "r²SCAN": 69}, "[0 1 0]": {"HSE06": -29, "DD-r²SCAN": -30, "r²SCAN": -27}}}}, {"charge": -1, "net_spin_μB": 0, "structure_in_HSE06": {"point_group_within_0.1_Å": "1", "in_words": "One P has 4 O at 1.50 to 1.55 Å, and lies on a site of Si, which in the perfect crystal has 4 neighbours at a mean 1.62 Å. One Si has 3 O at 1.85 to 2.01 Å, and lies 0.44 Å from a site of Hf, which in the perfect crystal has 8 neighbours at a mean 2.19 Å.", "nearest_atoms_Å": ["P 0.12 1.87 -0.81", "Si -0.12 -1.87 0.81", "O 0.11 0.79 0.22", "O 0.12 3.12 0.07", "O 1.29 1.82 -1.83", "O -1.05 1.83 -1.83", "O -0.01 -3.66 0.34", "O -2.02 -1.71 1.08", "O 0.03 -2.73 2.62"]}, "Bader_charges_and_volumes_in_HSE06": "P +3.89 e and 2.7 Å³; Si +1.77 e and 10.5 Å³", "elastic_dipole_eV": {"HSE06": [10.8, 11.7, 9.7, -3.0, 1.5, 1.9], "DD-r²SCAN": [11.2, 12.1, 10.0, -3.3, 1.9, 2.4], "r²SCAN": [10.9, 11.7, 9.6, -3.0, 1.7, 2.1]}, "relaxation_volume_Å3": {"HSE06": 7.6, "DD-r²SCAN": 7.3, "r²SCAN": 7.4}, "relaxation_volume_with_the_Fermi_level_at_the_conduction_band_Å3": {"HSE06": 3.6, "DD-r²SCAN": 3.4, "r²SCAN": 3.5}, "slopes_of_the_formation_energy": {"meV_per_%_of_biaxial_strain": {"(0 0 1)": {"HSE06": -166, "DD-r²SCAN": -173, "r²SCAN": -166}}, "meV_per_%_of_strain_under_uniaxial_stress": {"[1 0 0]": {"HSE06": -75, "DD-r²SCAN": -77, "r²SCAN": -74}, "[0 1 0]": {"HSE06": -83, "DD-r²SCAN": -86, "r²SCAN": -83}}}}], "levels": [{"transition": "(+1/0)", "above_the_valence_band_eV": {"HSE06": 5.0, "DD-r²SCAN": 5.89, "r²SCAN": 4.15}, "growth_of_its_distance_from_the_valence_band_meV_per_GPa": {"HSE06": 63, "DD-r²SCAN": 67, "r²SCAN": 68}, "growth_of_its_distance_from_the_conduction_band_meV_per_GPa": {"HSE06": -38, "DD-r²SCAN": -43, "r²SCAN": -43}}, {"transition": "(0/-1)", "notes": ["These charges' lowest forms are different centres, on unlike sites, along unlike axes or with their parts exchanged. So this level and its shifts hold only if the defect can move from one to the other."], "above_the_valence_band_eV": {"HSE06": 5.11, "DD-r²SCAN": 6.29, "r²SCAN": 4.48}, "growth_of_its_distance_from_the_valence_band_meV_per_GPa": {"HSE06": 55, "DD-r²SCAN": 53, "r²SCAN": 55}, "growth_of_its_distance_from_the_conduction_band_meV_per_GPa": {"HSE06": -30, "DD-r²SCAN": -29, "r²SCAN": -30}}], "agreement_of_the_methods": "Each of the defect's volumes and slopes has 3 methods. Of the 18 that aren't close to zero, they agree on every sign, and their range is a median 8% of the largest size. They agree on the order of the charges' volumes.", "series_in_HSE06": {"hydrostatic_pressure": {"volume_change_%": [-1.5, 0.0, 1.5], "pressure_GPa": [3.61, 0.0, -3.33], "band_gap_eV": [7.323, 7.238, 7.152], "charge_+1": {"change_in_formation_energy_meV": [-308, 0, 214], "the_same_at_the_conduction_band_meV": [-224, 0, 128], "mean_distance_from_P_to_its_4_nearest_O_Å": [1.524, 1.529, 1.534], "mean_distance_from_Si_to_its_5_nearest_O_Å": [1.842, 1.789, 1.787]}, "charge_0": {"change_in_formation_energy_meV": [-51, 0, 3], "mean_distance_from_P_to_its_4_nearest_O_Å": [1.527, 1.532, 1.536], "mean_distance_from_Si_to_its_3_nearest_O_Å": [1.803, 1.76, 1.742]}, "charge_-1": {"change_in_formation_energy_meV": [152, 0, -172], "mean_distance_from_P_to_its_4_nearest_O_Å": [1.529, 1.532, 1.535], "mean_distance_from_Si_to_its_3_nearest_O_Å": [1.93, 1.93, 1.93]}, "(+1/0)_above_the_valence_band_eV": [5.255, 4.998, 4.787], "(0/-1)_between_different_centres_above_the_valence_band_eV": [5.317, 5.114, 4.939]}, "biaxial_strain_on_(0 0 1)": {"strain_%": [-2.0, -1.0, 0.0, 1.0, 2.0], "stress_GPa": [-9.11, -4.33, 0.0, 3.88, 7.31], "volume_change_per_unit_strain": 1.39, "band_gap_eV": [7.374, 7.32, 7.238, 7.15, 7.062], "rise_of_the_valence_top_beyond_its_mean_slope_meV": [-2, 1, 0, 5, 11], "charge_+1": {"change_in_formation_energy_meV": [-984, -450, 0, 317, 561], "the_same_at_the_conduction_band_meV": [-848, -369, 0, 229, 385], "mean_distance_from_P_to_its_4_nearest_O_Å": [1.521, 1.525, 1.529, 1.533, 1.536], "mean_distance_from_Si_to_its_5_nearest_O_Å": [1.833, 1.841, 1.789, 1.787, 1.787]}, "charge_0": {"change_in_formation_energy_meV": [-234, -82, 0, -2, -73], "mean_distance_from_P_to_its_4_nearest_O_Å": [1.522, 1.527, 1.532, 1.536, 1.54], "mean_distance_from_Si_to_its_3_nearest_O_Å": [1.836, 1.834, 1.76, 1.737, 1.727]}, "charge_-1": {"change_in_formation_energy_meV": [267, 147, 0, -182, -390], "mean_distance_from_P_to_its_4_nearest_O_Å": [1.527, 1.53, 1.532, 1.534, 1.536], "mean_distance_from_Si_to_its_3_nearest_O_Å": [1.941, 1.936, 1.93, 1.926, 1.923]}, "(+1/0)_above_the_valence_band_eV": [5.748, 5.367, 4.998, 4.68, 4.365], "(0/-1)_between_different_centres_above_the_valence_band_eV": [5.615, 5.343, 5.114, 4.934, 4.796], "notes": ["At -2% and -1%, the two levels of the charge 0 are in reverse order, so these forms give it no stable range there, though another of its centres might."]}, "uniaxial_stress_along_[1 0 0]_unless_another_is_named": {"strain_%": [-1.0, 0.0, 1.0], "stress_GPa": [-4.05, 0.0, 3.74], "volume_change_per_unit_strain": 0.66, "band_gap_eV": [7.277, 7.238, 7.197], "charge_+1": {"direction": ["[1 0 0]", null, "[0 1 0]"], "change_in_formation_energy_meV": [-226, 0, 89], "the_same_at_the_conduction_band_meV": [-188, 0, 48], "mean_distance_from_P_to_its_4_nearest_O_Å": [1.527, 1.529, 1.531], "mean_distance_from_Si_to_its_5_nearest_O_Å": [1.784, 1.789, 1.783]}, "charge_0": {"direction": ["[1 0 0]", null, "[0 1 0]"], "change_in_formation_energy_meV": [-91, 0, -43], "mean_distance_from_P_to_its_4_nearest_O_Å": [1.528, 1.532, 1.533], "mean_distance_from_Si_to_its_3_nearest_O_Å": [1.804, 1.76, 1.749]}, "charge_-1": {"direction": ["[1 0 0]", null, "[0 1 0]"], "change_in_formation_energy_meV": [65, 0, -90], "mean_distance_from_P_to_its_4_nearest_O_Å": [1.531, 1.532, 1.533], "mean_distance_from_Si_to_its_3_nearest_O_Å": [1.931, 1.93, 1.926]}, "(+1/0)_above_the_valence_band_eV": [5.134, 4.998, 4.866], "(0/-1)_between_different_centres_above_the_valence_band_eV": [5.27, 5.114, 5.067]}}, "run_times": ["HSE06 relaxation and search for lower states of the perfect supercell, in the DFT code (180 atoms): 38 s on one H200.", "HSE06 relaxation and search for lower states, in the DFT code, 4 runs (180 atoms): 38 to 48 s each on one H100.", "HSE06 relaxations and searches for lower states under strain of the perfect supercell, in the DFT code, 4 runs (180 atoms): 69 to 143 s each on one H200.", "HSE06 relaxations and searches for lower states under strain, in the DFT code, 3 runs (180 atoms): 253 to 289 s each on one H100.", "DD-r²SCAN relaxation and search for lower states of the perfect supercell, in the DFT code (180 atoms): 55 s on one H200.", "DD-r²SCAN relaxation and search for lower states, in the DFT code, 3 runs (180 atoms): 53 to 69 s each on one H100.", "r²SCAN relaxation and search for lower states of the perfect supercell, in the DFT code (180 atoms): 201 s on 16 vCPUs (AMD EPYC).", "r²SCAN relaxation and search for lower states, in the DFT code, 3 runs (180 atoms): 330 to 564 s each on 16 vCPUs (AMD EPYC 9755)."]}